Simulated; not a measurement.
{"formula": "GaCmO3", "space_group": "Pnma", "property": "magnetic ground state among collinear orders", "method": {"name": "r²SCAN", "program": "dft", "known_error": "On compounds of Ce, Yb and the actinides in our tests, it told rightly whether a magnet has a net moment or is an antiferromagnet in 29 of 41, and gave moments to 30 of 43 that have no magnetic order."}, "notes": ["The moments are spins alone, and a site's is that within a sphere whose radius is about 0.4 of its atom's shortest bond.", "The values with spin–orbit coupling rest on a further run, with no atom moved and the spins started along c. All the others leave it out.", "Nearly all the compounds of Cm from which the hull is built are copies of like elements' compounds, so a missing competing phase is likelier than usual.", "The gap in r²SCAN is typically 20 to 30% too narrow, by our tests.", "With spin–orbit coupling a gap in r²SCAN is usually too narrow, so it needn't be nearer the real one than the gap without."], "caution": "Some of these results are doubtful; see the notes after them.", "values": {"magnetic_order": "antiferromagnetic", "kind_of_order_is_decided_in_this_method": true, "net_moment_μB_per_formula_unit": 0.0, "site_moments_μB": {"Cm": [6.4, -6.4]}, "with_spin_orbit": {"sizes_of_spin_moments_μB": {"Cm": 6.22}}, "without_it_on_the_same_k_points": {"sizes_of_spin_moments_μB": {"Cm": 6.4}}, "list_of_orders": [{"order": "the ground state's order (spins opposed in all of the Cm–Cm pairs at 3.77 Å, all at 3.89 Å, all at 3.96 Å and none at 5.20 Å)", "energy_meV_per_magnetic_atom": -11.9}, {"order": "spins opposed in all of the Cm–Cm pairs at 3.77 Å, half at 3.89 Å, all at 3.96 Å and half at 5.20 Å", "energy_meV_per_magnetic_atom": -9.7}, {"order": "spins opposed in half of the Cm–Cm pairs at 3.77 Å, all at 3.89 Å, half at 3.96 Å and half at 5.20 Å", "energy_meV_per_magnetic_atom": -7.9}, {"order": "spins opposed in all of the Cm–Cm pairs at 3.77 Å, none at 3.89 Å, all at 3.96 Å and all at 5.20 Å", "energy_meV_per_magnetic_atom": -7.5}, {"order": "parallel spins", "energy_meV_per_magnetic_atom": 0}]}, "structure": {"cell": {"a": 5.534, "b": 7.706, "c": 5.403}, "sites": [["Ga", "4a", 0, 0, 0], ["Cm", "4c", 0.0501, 0.25, 0.4876], ["O", "4c", 0.4782, 0.25, 0.5864], ["O", "8d", 0.2079, 0.546, 0.7082]], "relaxed_in": "r²SCAN", "starting_structure": "a guess, made by putting other elements into another crystal's structure, with its cell estimated from like compounds, by learned potentials and a fit to DFT's volumes"}, "ground_state": {"method": "r²SCAN", "program": "dft", "energy_above_hull_meV_per_atom": 15}, "notes_on_the_results": {"notes": ["By their coarse meshes of k-points, the list's energies can be several meV off.", "Spins are opposed in all of the Cm–Cm pairs at 3.77 Å and in all at 3.89 Å. The spins form alternating (110) layers, 2.2 Å apart. The pairs that O bridges at over 140° are Cm–O–Cm at 5.20 Å (161°), all parallel.", "This is the lowest state found from 14 collinear starts. The list's distances and energies, per Cm, are from rougher runs with fewer k-points, on the structure relaxed from parallel spins. With the full k-points, and relaxed only where that promised a gain, this state lies 11.9 meV per Cm below parallel spins. Relaxing this order promised next to no gain, so its structure is the one to which the parallel start relaxed. The list leaves out further states, from −7.2 up."]}}